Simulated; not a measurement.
{"formula": "FrPtTl", "space_group": "C2/m", "property": "plasma frequency and Fermi velocity", "method": {"name": "r²SCAN", "program": "The DFT code and BoltzTraP2 26.3.1", "known_error": "In our tests on 28 metals, its plasma frequencies missed the measured ones by 13% in the median and were mostly too high, most of all in the magnets Fe and FeSn, at 1.7 and 2.6 times the measured."}, "notes": ["BoltzTraP2 interpolated the bands from 295 irreducible k-points. The sums over the Fermi surface are at 300 K, without spin–orbit coupling. The plasma frequency is Drude's, unscreened. All electrons are taken to have one mean free path λ, which isn't calculated. Correlations that make electrons heavier are left out.", "The remaining notes are on the crystal's structure and ground state.", "Nearly all the compounds of Fr from which the hull is built are copies of like elements' compounds, so a missing competing phase is likelier than usual."], "values": {"plasma_frequency_eV": 2.39, "rms_fermi_velocity_1e5_m_per_s": 4.02, "resistivity_times_mean_free_path_1e-16_ohm_m2": 37.2, "lowest_plasma_frequency_eV": 1.95, "highest_plasma_frequency_eV": 2.84, "resistivity_times_mean_free_path_along_best_axis_1e-16_ohm_m2": 27.2, "resistivity_times_mean_free_path_along_worst_axis_1e-16_ohm_m2": 50.4}, "structure": {"cell": {"a": 12.913, "b": 4.511, "c": 8.835, "beta": 126.27}, "sites": [["Fr", "4i", 0.0755, 0, 0.3428], ["Pt", "4i", 0.3846, 0, 0.958], ["Tl", "4i", 0.2756, 0, 0.1625]], "relaxed_in": "r²SCAN", "starting_structure": "a guess, made by putting other elements into another crystal's structure, with its cell estimated from like compounds, by learned potentials and a fit to DFT's volumes"}, "ground_state": {"method": "r²SCAN", "program": "dft", "energy_above_hull_meV_per_atom": 30, "magnetic_order": "none"}, "notes_on_the_results": {"notes": ["The plasma frequency is 2.84 eV along b, 2.30 at 9° from a and 1.95 at 9° from the normal to the ab plane, with a root mean square of 2.39. On their own k-mesh, these sums have 0.47 states per eV and atom at the Fermi level.", "The resistivity times λ is 27.2 × 10⁻¹⁶ Ω m² along b, 41.7 at 12° from [10−1] and 50.4 at 14° from [101], with a harmonic mean of 37.2."]}, "run_times": {"this_property": ["r²SCAN single point with band energies, 3 runs (6 atoms, 240 k-points): from 17 s (bands at 116 k-points) to 34 s (bands at 320 k-points) on 16 vCPUs (Intel Xeon), summing to 77 s.", "BoltzTraP2, band interpolation and Boltzmann transport, 2 runs (6 atoms, 3 bands): 3 s (116 irreducible k-points) and 4 s (295 irreducible k-points) on 4 vCPUs (AMD EPYC).", "Together these used 21 vCPU-minutes."]}}